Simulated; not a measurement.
{"formula": "Gd(SeO3)Br", "space_group": "Pnma", "property": "effective masses", "method": {"name": "r²SCAN without spin–orbit coupling or phonons, as the bare bands' conductivity masses, averaged over each edge's carriers at 300 K", "program": "The DFT code and BoltzTraP2 26.3.1"}, "notes": ["A carrier's mass is the harmonic mean over directions.", "The distance to the next band is the least at one k-point, among the states within 0.1 eV of the edge.", "Spin–orbit coupling on its heavy atoms can change the masses markedly.", "The moments are held in their order, which a real crystal may have lost at 300 K. Another order, even of nearly the same energy, can halve or double a heavy mass.", "Values are capped at 50 mₑ. A heavier mass is only rough, and the interpolation's noise can make it far too light.", "Coordinates of k are in the reciprocal axes of the conventional cell.", "The remaining notes are on the crystal's structure and ground state.", "The gap in r²SCAN is typically 20 to 30% too narrow, by our tests.", "r²SCAN can choose the wrong magnetic order, or give one to a crystal that really has none."], "caution": "Some of these results are doubtful; see the notes after them.", "values": {"electron_mass_mₑ": "over 50", "electron_masses_by_direction_mₑ": {"along b": "over 50", "along c": "over 50", "along a": "over 50"}, "electron_density_of_states_mass_mₑ": 42, "effective_density_of_conduction_states_at_300_K_per_cm3": 6.8e+21, "conduction_bottom_at": "Γ", "distance_to_the_next_conduction_band_of_its_spin_eV": 0.0, "hole_mass_mₑ": 5.6, "hole_masses_by_direction_mₑ": {"along a": 3.4, "along c": 6.9, "along b": 10}, "hole_density_of_states_mass_mₑ": 10, "effective_density_of_valence_states_at_300_K_per_cm3": 8.1e+20, "valence_top_at": "near k = (0.29, 0.17, 0.06)", "distance_to_the_next_valence_band_of_its_spin_eV": 0.0}, "structure": {"cell": {"a": 7.551, "b": 7.011, "c": 9.09}, "sites": [["Gd", "4c", 0.1091, 0.25, 0.0286], ["Se", "4c", 0.2205, 0.25, 0.6322], ["Br", "4c", 0.4522, 0.25, 0.1767], ["O", "4c", 0.2554, 0.25, 0.8143], ["O", "8d", 0.1366, 0.5742, 0.0715]], "relaxed_in": "r²SCAN", "starting_structure": "a guess, made by putting other elements into another crystal's structure, and relaxing or resizing it with learned potentials"}, "ground_state": {"method": "r²SCAN", "program": "dft", "energy_above_hull_meV_per_atom": 0, "magnetic_order": "antiferromagnetic", "kind_of_order_is_decided_in_this_method": false}, "notes_on_the_results": {"notes": ["Electrons, whose edge lies at Γ: 110 mₑ along b, 350 along c and 350 along a, with a harmonic mean of 200. Their density-of-states mass, with all bands and valleys, is 41.8 mₑ. At the edge's own wavevector, the next band of its spin lies 0.02 eV higher. Among the states within 0.1 eV of the edge, that vertical distance falls to zero.", "HSE06 puts the conduction bottom near k = (0.33, 0.33, 0.5), so the electrons' masses may differ from these.", "The conduction bottom is probably gadolinium's empty 4f level, as it chiefly was in 161 of the 162 similar crystals with such heavy electrons whose edges we analysed. The electrons' masses then depend strongly on where that level falls, and in one repeat a second code's was nearly three times as heavy.", "The remaining notes are on the crystal's structure and ground state.", "The magnetic order is undecided, since the lowest states are too close to rank with confidence."], "on_the_method": {"known_error": "We have no test on magnets or on bands as narrow as its electrons' and holes', whose masses depend strongly on the functional, and whose real carriers often hop as small polarons."}}, "run_times": {"this_property": ["r²SCAN single point with band energies, 6 runs (24 atoms, 96 k-points, spin-polarised): from 31 s (bands at 39 k-points) to 3.0 min (bands at 320 k-points) on 16 vCPUs (Intel Xeon), summing to 12 min.", "BoltzTraP2, band interpolation and Boltzmann transport (24 atoms, 48 bands, 529 irreducible k-points): 14 s on 4 vCPUs (AMD EPYC).", "Together these used 3.2 vCPU-hours."]}}